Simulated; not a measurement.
{"formula": "RaPb(SO4)2", "space_group": "Pmc2_1", "property": "effective masses", "method": {"name": "r²SCAN without spin–orbit coupling or phonons, as the bare bands' conductivity masses, averaged over each edge's carriers at 300 K", "program": "The DFT code and BoltzTraP2 26.3.1"}, "notes": ["A carrier's mass is the harmonic mean over directions.", "The distance to the next band is the least at one k-point, among the states within 0.1 eV of the edge.", "Spin–orbit coupling on its heavy atoms can change the masses markedly.", "Coordinates of k are in the reciprocal axes of the conventional cell.", "The remaining notes are on the crystal's structure and ground state.", "Nearly all the compounds of Ra from which the hull is built are copies of like elements' compounds, so a missing competing phase is likelier than usual.", "The gap in r²SCAN is typically 20 to 30% too narrow, by our tests.", "With spin–orbit coupling a gap in r²SCAN is usually too narrow, so it needn't be nearer the real one than the gap without."], "caution": "Some of these results are doubtful; see the notes after them.", "values": {"electron_mass_mₑ": 1.0, "electron_masses_by_direction_mₑ": {"along a": 0.65, "along c": 0.78, "along b": 6.2}, "electron_density_of_states_mass_mₑ": 1.3, "effective_density_of_conduction_states_at_300_K_per_cm3": 3.8e+19, "conduction_bottom_at": "zone-boundary point k = (0.5, 0.5, 0)", "distance_to_the_next_conduction_band_eV": 0.63, "hole_mass_mₑ": 10, "hole_masses_by_direction_mₑ": {"along b": 9.4, "along a": 9.6, "along c": 13}, "hole_density_of_states_mass_mₑ": 16, "effective_density_of_valence_states_at_300_K_per_cm3": 1.6e+21, "valence_top_at": "zone-boundary point k = (0.5, 0.5, 0)", "distance_to_the_next_valence_band_eV": 0.0}, "structure": {"cell": {"a": 5.506, "b": 7.003, "c": 8.922}, "sites": [["Ra", "2a", 0, 0.0785, 0], ["Pb", "2b", 0.5, 0.404, 0.3424], ["S", "2a", 0, 0.4304, 0.6031], ["S", "2b", 0.5, 0.0548, 0.7401], ["O", "2a", 0, 0.2865, 0.7215], ["O", "2a", 0, 0.3402, 0.4524], ["O", "2b", 0.5, 0.1257, 0.5851], ["O", "2b", 0.5, 0.2106, 0.852], ["O", "4c", 0.2208, 0.4453, 0.1135], ["O", "4c", 0.2849, 0.0714, 0.265]], "relaxed_in": "r²SCAN", "starting_structure": "a guess, made by putting other elements into another crystal's structure, with its cell estimated from like compounds, by learned potentials and a fit to DFT's volumes"}, "ground_state": {"method": "r²SCAN", "program": "dft", "energy_above_hull_meV_per_atom": 9, "magnetic_order": "none"}, "notes_on_the_results": {"on_the_method": {"known_error": "We have no test on bands as narrow as its holes', whose masses depend strongly on the functional, and whose real carriers often hop as small polarons."}}, "run_times": {"this_property": ["r²SCAN single point with band energies, 5 runs (24 atoms, 36 k-points): from 34 s (bands at 39 k-points) to 4.1 min (bands at 320 k-points) on 16 vCPUs (Intel Xeon), summing to 12 min.", "r²SCAN single point with band energies (24 atoms, 36 k-points, bands at 1 k-point): 47 s on 4 vCPUs (Intel Xeon).", "BoltzTraP2, band interpolation and Boltzmann transport (24 atoms, 12 bands, 444 irreducible k-points): 7 s on 4 vCPUs (AMD EPYC).", "Together these used 3.3 vCPU-hours."]}}